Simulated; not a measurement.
{"material": "amorphous Ge₃₃Sb₅Te₆₂", "family": "chalcogenide glasses", "design": {"Ge": 33, "As": 0, "Sb": 5, "Si": 0, "Ga": 0, "chalcogens": {"Te": 100}}, "nominal_atomic_percent": {"Ge": 33, "Sb": 5, "Te": 62.0}, "method": "One small cell of this glass, which a learned potential quenched from the melt. r²SCAN-D3 in the DFT code relaxed the atoms without spin, in a cell whose volume the potential had set, and HSE06 was run on the result. A gap lies between a cell's highest filled and lowest empty levels at Γ. The gap without tail states leaves about four orbitals per hundred atoms out of each band. The formation energy is from the elements' crystals, with no correction. The quench is many orders of magnitude faster than any real melt's, and the glass has no hydrogen or pores, so a deposited film may be denser or lighter. This composition may crystallise or unmix when it is really melted. In tests r²SCAN-D3 lowered the potential's resting cells by 20 to 75 meV/atom, so the potential's structures are approximate.", "check_against_measurements": "None of these values has been checked against measurements.", "atoms_in_the_cell": {"Ge": 27, "Sb": 4, "Te": 50}, "shows_crystalline_order": false, "formation_energy_ev_per_atom": 0.035, "r2scan_gap_ev": 0.458, "r2scan_gap_without_tail_states_ev": 0.798, "hse06_gap_ev": 0.688, "hse06_gap_without_tail_states_ev": 1.071, "relaxation": {"converged": true, "steps": 16, "energy_change_ev": -2.096, "largest_force_left_ev_per_angstrom": 0.058}, "structure_from_the_learned_potential": {"cubic_cell_side_angstrom": 13.863, "positions_angstrom": {"Ge": [[11.364, 11.984, 13.345], [9.261, 9.667, 9.435], [4.972, 1.535, 12.711], [0.806, 12.913, 12.282], [7.704, 3.816, 1.914], [6.423, 12.001, 3.572], [5.347, 8.995, 2.334], [6.398, 13.808, 1.776], [13.678, 5.232, 13.168], [2.679, 12.68, 9.452], [9.084, 1.616, 5.189], [10.734, 5.146, 4.378], [2.372, 6.075, 6.048], [5.021, 6.206, 0.465], [8.803, 0.151, 1.18], [10.815, 6.952, 11.609], [13.486, 9.227, 13.777], [11.936, 3.865, 2.512], [9.192, 4.739, 7.951], [12.655, 2.6, 6.742], [6.936, 4.717, 11.333], [3.295, 7.992, 8.727], [2.057, 10.407, 6.596], [7.1, 8.944, 8.462], [1.462, 0.334, 5.424], [2.426, 6.547, 0.882], [7.065, 12.365, 6.002]], "Sb": [[7.141, 1.416, 9.092], [13.804, 12.623, 2.247], [1.67, 2.594, 10.696], [9.395, 9.145, 5.507]], "Te": [[8.225, 4.283, 4.568], [12.829, 7.44, 10.048], [4.846, 8.793, 13.669], [11.488, 10.408, 1.536], [5.231, 12.795, 13.58], [5.811, 11.146, 7.975], [4.026, 10.948, 3.459], [1.314, 8.302, 2.6], [2.052, 0.61, 2.912], [6.43, 1.039, 5.979], [9.661, 12.363, 6.61], [1.408, 7.155, 12.293], [3.603, 4.03, 5.07], [0.264, 6.593, 4.585], [9.068, 8.82, 11.885], [10.054, 2.106, 7.799], [12.707, 0.325, 13.847], [6.464, 4.116, 8.587], [1.639, 11.124, 0.501], [9.86, 12.986, 3.312], [7.771, 9.94, 2.582], [7.454, 7.343, 6.428], [1.842, 2.567, 6.761], [2.162, 1.412, 13.224], [5.487, 7.807, 10.174], [11.112, 8.614, 7.912], [8.945, 12.617, 12.808], [7.734, 5.925, 0.307], [4.395, 1.047, 9.998], [1.122, 4.269, 1.353], [5.434, 2.402, 1.945], [11.583, 6.508, 0.223], [3.788, 8.365, 6.081], [12.192, 1.829, 4.183], [9.873, 2.613, 0.944], [10.669, 7.59, 3.527], [0.389, 0.286, 9.563], [1.459, 9.905, 9.143], [5.065, 6.536, 3.22], [13.82, 10.522, 4.974], [12.698, 10.737, 11.508], [12.894, 3.521, 11.383], [7.674, 2.121, 11.95], [12.03, 5.236, 6.718], [9.5, 12.285, 9.42], [3.306, 12.807, 6.665], [2.009, 5.721, 8.619], [4.295, 4.534, 12.216], [13.155, 12.919, 6.226], [9.841, 4.729, 10.658]]}}, "structure_relaxed_by_dft": {"cubic_cell_side_angstrom": 13.863, "positions_angstrom": {"Ge": [[11.467, 11.98, 13.197], [9.385, 9.751, 9.353], [5.086, 1.539, 12.966], [1.146, 13.212, 12.34], [7.806, 3.819, 2.052], [6.438, 11.945, 3.713], [5.539, 9.043, 2.177], [6.609, 13.722, 1.953], [13.627, 5.247, 13.261], [2.34, 12.745, 9.504], [8.85, 1.637, 5.326], [10.669, 4.98, 4.31], [2.055, 6.024, 5.992], [4.853, 6.267, 0.426], [9.037, 13.773, 1.446], [10.776, 6.832, 11.489], [13.813, 9.716, 13.174], [12.011, 3.413, 2.793], [8.861, 4.794, 7.952], [12.484, 2.755, 7.13], [7.004, 4.597, 11.263], [3.523, 7.839, 8.461], [1.991, 10.324, 6.487], [7.214, 9.185, 8.301], [1.155, 0.323, 5.637], [2.371, 6.744, 0.999], [6.898, 12.504, 6.097]], "Sb": [[6.816, 1.348, 9.033], [13.775, 12.461, 2.21], [2.091, 2.807, 10.991], [9.72, 9.287, 5.324]], "Te": [[8.13, 4.327, 4.791], [12.875, 7.393, 10.147], [5.013, 8.835, 13.51], [11.874, 10.007, 1.077], [5.542, 12.801, 13.667], [5.735, 11.276, 8.13], [4.092, 10.908, 3.384], [1.505, 8.387, 2.91], [1.921, 0.443, 3.127], [6.093, 1.132, 5.981], [9.512, 12.486, 6.583], [1.203, 7.418, 12.418], [3.25, 3.982, 4.83], [13.745, 6.791, 4.712], [9.088, 8.777, 11.759], [9.714, 2.201, 7.861], [12.85, 0.283, 13.749], [6.199, 4.071, 8.556], [1.872, 11.242, 0.426], [10.295, 12.443, 3.235], [7.893, 10.175, 2.46], [7.374, 7.956, 6.033], [1.956, 2.508, 6.91], [2.194, 1.599, 13.542], [5.73, 7.721, 9.895], [11.227, 8.803, 7.8], [8.985, 12.527, 12.903], [7.572, 5.582, 0.067], [4.346, 0.564, 10.321], [1.078, 4.551, 1.538], [5.638, 2.3, 2.107], [11.294, 6.146, 0.133], [3.632, 8.253, 5.756], [12.092, 1.593, 4.716], [9.907, 2.43, 1.161], [10.529, 7.401, 3.335], [0.343, 0.706, 9.292], [1.503, 9.495, 8.933], [5.463, 6.613, 3.143], [13.774, 10.664, 4.893], [12.673, 10.944, 11.131], [13.216, 3.645, 11.299], [7.638, 2.064, 11.818], [11.822, 5.322, 6.649], [9.475, 12.384, 9.466], [3.158, 12.751, 6.74], [2.325, 5.542, 8.585], [3.882, 4.924, 11.924], [13.224, 12.679, 6.967], [9.764, 4.592, 10.606]]}}, "run_times": ["a learned potential's quench at 0.5 K/ps in LAMMPS, 4 melts to a run, 4 runs (400 atoms): 5,746 to 6,613 s each on 4 vCPUs (AMD EPYC).", "a learned potential's quench of 6 small cells in LAMMPS (79 atoms): 251 s on 4 vCPUs (AMD EPYC).", "r²SCAN-D3 relaxation, 6 runs (79 to 81 atoms): 171 to 996 s each on 16 vCPUs (AMD EPYC, Intel Xeon).", "r²SCAN-D3 single point, 6 runs (79 to 81 atoms): 9 to 22 s each on 16 vCPUs (AMD EPYC, Intel Xeon).", "HSE06 single point, 6 runs (79 to 81 atoms): 26 to 74 s each on 16 vCPUs (AMD EPYC, Intel Xeon)."]}